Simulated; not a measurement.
{"material": "P4/mmm TiAlN₂(001) [rock salt (100)] on P6₃mc CdS(10-10)", "family": "metals on semiconductors and insulators", "design": {"substrate": "CdS", "film": "TiAlN2", "fit": 1}, "method": "One abrupt interface between two stoichiometric slabs in vacuum, at 0 K, with the film strained to the substrate. Indices are on the axes of each space group's standard setting. Each crystal was relaxed beforehand in r²SCAN+rVV10 in VASP. The learned potential PET-MAD ranked its faces and endings, and with D3 chose the arrangement, and but for magnetic metals and some other magnets set the film's thinning and inner displacements and each slab's far face, which DFT holds as they are. r²SCAN+rVV10 in our DFT code (PAW, 480 eV, dipole correction) relaxed up to 6 Å on each side of the interface, and the same atoms of each slab alone, for up to three pairs of endings. The values are those of the pair with the highest work of separation less the cost of its two cuts, which is the potential's less what the bare slabs gain in DFT. Band edges are those of the unstrained bulk crystals in HSE06, plus any spin–orbit shift from r²SCAN in VASP, lined up by the atoms' potentials in each slab's middle, and followed to the interface along any field there.", "check_against_measurements": {"summary": "The barriers were compared with published measurements on 249 pairs, whatever face was measured and with a pair's two barriers related by its measured gap, and were 0.45 eV off for electrons and 0.53 for holes (root mean square), with the largest misses on wide gaps. Their differences between two substrates under one metal beat predicting none, though for electrons only narrowly without the gaps of over 5 eV, but those between two metals on one substrate didn't: they were 0.44 eV off against 0.38, though 70% of those measured at 0.2 eV or more had the right sign. The works were compared with those of 62 pairs, mostly from liquid drops on ceramics or glass and then raised by 28% (the median by which the solid metals' calculated surface energies exceed their liquids' measured surface tensions), and were 0.76 J/m² too high on average, most of all on nitrides, SiC and diamond, and their differences were worse than predicting none (1.04 against 0.54 J/m²). The dipole is unchecked. Where two metals' barriers were calculated to differ by 0.65 eV or more, the measured difference was typically a third of that, so a ranking of metals is the calculation's, and may not hold in real contacts. The 25 electron barriers that were calculated at 0.6 eV or less, with 1.5 eV or more for holes, were 0.5 eV too low on average. About a fifth of the library was added after this comparison: most of its magnets, ordered alloys and semimetals, every crystal of over 24 atoms, and those with Pr, Nd or a noble gas. Eleven electron barriers with those metals, seven of them Cr's, were then 0.77 eV off, or 0.43 without Cr on BN, which was 2.2 eV too low. Three more were stopped unfinished.", "properties": {"electron barrier": {"bar": "missed, with an error in a change of substrate of 0.63 eV, against a bar of 0.40 and 1.31 for predicting no change", "least_change_taken_as_resolved": "0.65 eV"}, "hole barrier": {"bar": "missed, with an error in a change of substrate of 0.80 eV, against a bar of 0.40 and 1.71 for predicting no change", "least_change_taken_as_resolved": "0.8 eV"}}, "failed": {"a barrier's change between two metals on one substrate": "an error of 0.44 eV, against a bar of 0.40 and 0.38 for predicting no change", "work of separation": "an error in a change of 1.04 J/m², against a bar of 0.45 and 0.54 for predicting no change"}}, "known_limit": "Against measurements of liquid metals on crystals with a gap, this method's works of separation did worse than predicting no change. They are those of ideal, clean faces, and can be many times the measured ones, above all on diamond, SiC and nitrides.", "warnings": ["Under this face, TiAlN₂'s ordered cell has planes with unlike shares of Al and Ti, where a random alloy's are alike. So its bare levels and the values belong to this ordering and ending, and needn't be the alloy's.", "TiAlN₂ is a small ordered cell, which stands for a crystal whose mixed atoms are usually disordered.", "Nothing tests how far the two crystals would react in time, or whether this interface could be grown. Other faces, endings or oxygen contents can give very different values."], "caution": "Some of these results are doubtful; see the notes after them.", "substrate": {"formula": "CdS", "space_group": "P6_3mc", "lattice_lengths_A": [4.149, 4.149, 6.761], "face": "(10-10)", "cells_in_the_ending": 1, "outer_planes_before_relaxing": "CdS, CdS at 1.2 Å", "on_the_relaxed_bare_face": "each element's outermost atom lies at a depth of 0.0 Å for S and 0.8 Å for Cd", "hse06_gap_eV": 2.19, "r2scan_rvv10_gap_without_spin_orbit_coupling_eV": 1.59, "spin_orbit_coupling_included": true, "bare_ionisation_energy_eV": 6.74, "bare_electron_affinity_eV": 4.54}, "film": {"formula": "TiAlN2", "space_group": "P4/mmm", "lattice_lengths_A": [2.923, 2.923, 4.207], "face": "(001)", "cells_in_the_ending": 1, "outer_planes_before_relaxing": "TiN, AlN at 2.1 Å", "on_the_relaxed_bare_face": "each element's outermost atom lies at a depth of 0.0 Å for N, 0.1 Å for Ti and 2.1 Å for Al", "note": "The lattice lengths are the unstrained crystal's, and the bare levels the strained film's.", "bare_work_function_eV": 1.61}, "fit": "10 cells of TiAlN₂(001) on 3 of CdS(10-10), with [110] along [1-210], in 84.2 Å² and 192 atoms; the film is strained by +0.4% and −1.9% in the plane and +0.9% along its normal", "values": {"electron_barrier_eV": 0.11, "hole_barrier_eV": 2.08, "work_of_separation_J_per_m2": 1.03, "shortest_distance_across_A": 2.46, "interface_dipole_eV": -3.05}, "standard_errors": {"electron_barrier_eV": 0.2, "hole_barrier_eV": 0.2, "interface_dipole_eV": 0.2}, "definitions": {"electron_barrier_eV": "The substrate's conduction edge less the Fermi level.", "hole_barrier_eV": "The Fermi level less the substrate's valence edge.", "work_of_separation_J_per_m2": "The energy to part the interface into two relaxed slabs, with the film still strained.", "shortest_distance_across_A": "The shortest distance between an atom of the substrate and one of the film.", "interface_dipole_eV": "How far joining raises the film's levels against the substrate's, from where a common vacuum level puts them.", "standard_errors": "Rough allowances for tied endings, a field in a slab, charge in r²SCAN's bands or a semimetal's gap on the k-mesh. They aren't statistical, and leave out the method's own error."}, "search": ["the learned potential PET-MAD, with D3's dispersion, relaxed 32 placings of 2 pairs of endings, and has a work of separation of 1.02 J/m² for this one", "CdS ends, before relaxing and in one cell of its face, in CdS, CdS at 1.2 Å", "TiAlN₂ ends, before relaxing and in one cell of its face, in TiN, AlN at 2.1 Å", "TiAlN₂'s indices are on its ordered cell's axes, and its (001) is the (100) face of its parent rock salt"], "other_endings": ["in the same DFT with TiAlN₂ ending in AlN, TiN at 2.1 Å, which ranks 0.27 J/m² behind: electron barrier −0.12 eV, hole barrier 2.31 eV, dipole −1.90 eV and work of separation 0.76 J/m², with a bare work function of 2.52 eV for TiAlN₂ and Al–S nearest across (its joined cell's furthest atom, of S, moved 0.81 Å; less sure, for charge in r²SCAN's own bands and a negative barrier)"], "bonding": "shortest distance across 2.46 Å (Ti–S, the film's atom first); contacts within 1.17 times their covalent radii and 0.7 Å of both atoms' shortest: Ti–S 3.6 per nm² at 2.46–2.55 Å, Ti–Cd 2.4 per nm² at 2.78–2.84 Å", "structure": {"cell_A": [[4.149, 0.0, 0.0], [0.0, 20.282, 0.0], [0.0, 0.0, 46.08]], "symbols": "Cd S Cd S Cd S Cd S Cd S Cd S Cd S Cd S Cd S Cd S Cd S Cd S Cd S Cd S Cd S Cd S Cd S Cd S Cd S Cd S Cd S Cd S Cd S Cd S Cd S Cd S Cd S Cd S Cd S Cd S Cd S Cd S Cd S Cd S Cd S Cd S Al N Ti N Al N Ti N Al N Ti N Al N Ti N Al N Ti N Al N Ti N Al N Ti N Al N Ti N Al N Ti N Al N Ti N Al N Ti N Al N Ti N Al N Ti N Al N Ti N Al N Ti N Al N Ti N Al N Ti N Al N Ti N Al N Ti N Al N Ti N Al N Ti N Al N Ti N Al N Ti N Al N Ti N Al N Ti N Al N Ti N Al N Ti N Al N Ti N Al N Ti N Al N Ti N", "substrate_atoms": 72, "positions_from_the_learned_potential_A": [[2.08, 19.83, 7.5], [2.07, 4.02, 6.74], [0.0, 3.36, 7.98], [0.0, 0.77, 8.13], [0.0, 20.23, 10.55], [0.0, 4.18, 10.45], [2.07, 3.38, 11.68], [2.07, 0.84, 11.68], [2.07, 0.0, 14.07], [2.07, 4.22, 14.07], [0.0, 3.38, 15.27], [0.0, 0.84, 15.27], [4.15, 0.0, 17.66], [4.15, 4.22, 17.66], [2.07, 3.38, 18.86], [2.07, 0.84, 18.86], [2.07, 0.0, 21.26], [2.07, 4.22, 21.26], [4.15, 3.2, 22.2], [0.0, 0.72, 22.51], [4.14, 0.19, 24.97], [4.15, 3.98, 24.57], [2.07, 3.66, 25.85], [2.07, 1.11, 26.19], [2.08, 6.3, 7.5], [2.07, 10.78, 6.74], [0.0, 10.13, 7.98], [0.0, 7.54, 8.13], [0.0, 6.71, 10.55], [0.0, 10.94, 10.45], [2.07, 10.14, 11.68], [2.07, 7.6, 11.68], [2.07, 6.76, 14.07], [2.07, 10.98, 14.07], [0.0, 10.14, 15.27], [0.0, 7.6, 15.27], [4.15, 6.76, 17.66], [4.15, 10.98, 17.66], [2.07, 10.14, 18.86], [2.07, 7.6, 18.86], [2.07, 6.76, 21.26], [2.07, 10.98, 21.26], [0.0, 10.18, 22.45], [0.0, 7.6, 22.54], [4.14, 6.54, 24.78], [4.14, 10.99, 24.83], [2.07, 9.95, 26.04], [2.07, 6.35, 26.26], [2.08, 13.07, 7.5], [2.07, 17.54, 6.74], [0.0, 16.89, 7.98], [0.0, 14.3, 8.13], [0.0, 13.47, 10.55], [0.0, 17.7, 10.45], [2.07, 16.9, 11.68], [2.07, 14.36, 11.68], [2.07, 13.52, 14.07], [2.07, 17.74, 14.07], [0.0, 16.9, 15.27], [0.0, 14.36, 15.27], [4.15, 13.52, 17.66], [4.15, 17.74, 17.66], [2.07, 16.9, 18.86], [2.07, 14.36, 18.86], [2.07, 13.52, 21.26], [2.07, 17.74, 21.26], [0.0, 16.93, 22.43], [0.0, 14.38, 22.51], [4.15, 13.51, 24.87], [4.15, 17.89, 24.84], [2.07, 16.96, 25.99], [2.07, 14.34, 26.16], [2.07, 19.97, 39.25], [4.14, 19.96, 39.34], [4.15, 19.96, 37.16], [2.07, 19.96, 37.16], [2.07, 19.97, 35.07], [4.15, 19.97, 35.07], [4.15, 19.97, 32.98], [2.07, 19.97, 32.99], [2.07, 19.99, 30.89], [4.15, 19.96, 30.9], [4.14, 19.95, 28.87], [2.07, 19.93, 28.93], [2.07, 3.74, 39.25], [4.14, 3.74, 39.34], [4.15, 3.74, 37.16], [2.07, 3.74, 37.16], [2.07, 3.74, 35.07], [4.15, 3.74, 35.07], [4.15, 3.74, 32.97], [2.07, 3.74, 32.98], [2.07, 3.74, 30.83], [4.14, 3.74, 30.86], [4.14, 3.74, 28.83], [2.07, 3.74, 28.77], [4.15, 1.71, 39.25], [2.07, 1.71, 39.34], [2.07, 1.71, 37.16], [4.15, 1.71, 37.16], [4.15, 1.71, 35.07], [2.07, 1.71, 35.07], [2.07, 1.72, 32.97], [4.15, 1.71, 32.98], [4.15, 1.72, 30.85], [2.07, 1.73, 30.87], [2.07, 1.67, 28.69], [4.14, 1.7, 28.85], [2.07, 7.8, 39.25], [4.14, 7.8, 39.34], [4.15, 7.79, 37.16], [2.07, 7.79, 37.16], [2.07, 7.8, 35.07], [4.15, 7.8, 35.07], [4.15, 7.79, 32.98], [2.07, 7.79, 32.99], [2.07, 7.79, 30.9], [4.14, 7.8, 30.9], [4.14, 7.81, 28.84], [2.07, 7.82, 28.95], [4.15, 5.77, 39.25], [2.07, 5.77, 39.34], [2.07, 5.77, 37.16], [4.15, 5.77, 37.16], [4.15, 5.77, 35.07], [2.07, 5.77, 35.07], [2.07, 5.76, 32.97], [4.15, 5.76, 32.98], [4.15, 5.77, 30.85], [2.07, 5.75, 30.88], [2.07, 5.81, 28.68], [4.14, 5.78, 28.86], [2.07, 11.85, 39.25], [4.14, 11.85, 39.34], [4.15, 11.85, 37.16], [2.07, 11.85, 37.16], [2.07, 11.85, 35.07], [4.15, 11.85, 35.07], [4.15, 11.86, 32.98], [2.07, 11.85, 33.0], [2.07, 11.87, 30.86], [4.14, 11.86, 30.89], [4.14, 11.84, 28.84], [2.07, 11.86, 28.84], [4.15, 9.83, 39.25], [2.07, 9.82, 39.34], [2.07, 9.82, 37.16], [4.15, 9.82, 37.16], [4.15, 9.82, 35.07], [2.07, 9.82, 35.07], [2.07, 9.83, 32.98], [4.15, 9.82, 32.99], [4.15, 9.83, 30.89], [2.07, 9.84, 30.93], [2.07, 9.82, 28.84], [4.15, 9.83, 28.89], [2.07, 15.91, 39.25], [4.14, 15.91, 39.34], [4.15, 15.91, 37.16], [2.07, 15.91, 37.16], [2.07, 15.91, 35.07], [4.15, 15.91, 35.07], [4.15, 15.9, 32.98], [2.07, 15.9, 32.99], [2.07, 15.88, 30.9], [4.14, 15.91, 30.9], [4.14, 15.91, 28.85], [2.07, 15.9, 28.93], [4.15, 13.88, 39.25], [2.07, 13.88, 39.34], [2.07, 13.88, 37.16], [4.15, 13.88, 37.16], [4.15, 13.88, 35.07], [2.07, 13.88, 35.07], [2.07, 13.88, 32.97], [4.15, 13.88, 32.99], [4.15, 13.88, 30.85], [2.07, 13.87, 30.89], [2.07, 13.9, 28.68], [4.14, 13.88, 28.85], [4.15, 17.94, 39.25], [2.07, 17.94, 39.34], [2.07, 17.94, 37.16], [4.15, 17.94, 37.16], [4.15, 17.94, 35.07], [2.07, 17.94, 35.07], [2.07, 17.94, 32.98], [4.15, 17.94, 32.99], [4.15, 17.93, 30.9], [2.07, 17.93, 30.92], [2.07, 17.93, 28.89], [4.14, 17.94, 28.86]], "relaxed_positions_A": [[2.08, 19.83, 7.5], [2.07, 4.02, 6.74], [0.0, 3.36, 7.98], [0.0, 0.77, 8.13], [0.0, 20.23, 10.55], [0.0, 4.18, 10.45], [2.07, 3.38, 11.68], [2.07, 0.84, 11.68], [2.07, 0.0, 14.07], [2.07, 4.22, 14.07], [0.0, 3.38, 15.27], [0.0, 0.84, 15.27], [4.15, 0.0, 17.66], [4.15, 4.22, 17.66], [2.07, 3.38, 18.86], [2.07, 0.84, 18.86], [2.07, 0.0, 21.26], [2.07, 4.22, 21.26], [4.15, 3.2, 22.2], [-0.0, 0.73, 22.5], [4.15, 0.15, 24.99], [4.15, 4.05, 24.55], [2.07, 3.65, 25.82], [2.07, 1.12, 26.21], [2.08, 6.3, 7.5], [2.07, 10.78, 6.74], [0.0, 10.13, 7.98], [0.0, 7.54, 8.13], [0.0, 6.71, 10.55], [0.0, 10.94, 10.45], [2.07, 10.14, 11.68], [2.07, 7.6, 11.68], [2.07, 6.76, 14.07], [2.07, 10.98, 14.07], [0.0, 10.14, 15.27], [0.0, 7.6, 15.27], [4.15, 6.76, 17.66], [4.15, 10.98, 17.66], [2.07, 10.14, 18.86], [2.07, 7.6, 18.86], [2.07, 6.76, 21.26], [2.07, 10.98, 21.26], [0.0, 10.2, 22.47], [-0.0, 7.61, 22.52], [4.15, 6.6, 24.81], [4.15, 11.01, 24.82], [2.07, 9.95, 26.02], [2.07, 6.38, 26.29], [2.08, 13.07, 7.5], [2.07, 17.54, 6.74], [0.0, 16.89, 7.98], [0.0, 14.3, 8.13], [0.0, 13.47, 10.55], [0.0, 17.7, 10.45], [2.07, 16.9, 11.68], [2.07, 14.36, 11.68], [2.07, 13.52, 14.07], [2.07, 17.74, 14.07], [0.0, 16.9, 15.27], [0.0, 14.36, 15.27], [4.15, 13.52, 17.66], [4.15, 17.74, 17.66], [2.07, 16.9, 18.86], [2.07, 14.36, 18.86], [2.07, 13.52, 21.26], [2.07, 17.74, 21.26], [0.0, 16.93, 22.45], [-0.0, 14.38, 22.5], [4.15, 13.53, 24.9], [4.14, 17.9, 24.77], [2.07, 17.1, 26.1], [2.07, 14.33, 26.21], [2.07, 19.96, 39.33], [4.14, 19.96, 39.41], [4.15, 19.96, 37.24], [2.07, 19.96, 37.24], [2.07, 19.96, 35.15], [4.15, 19.96, 35.15], [4.15, 19.96, 33.02], [2.07, 19.96, 33.04], [2.07, 19.96, 30.92], [4.15, 19.96, 30.94], [4.15, 19.95, 28.88], [2.07, 19.93, 28.94], [2.07, 3.73, 39.33], [4.14, 3.73, 39.41], [4.15, 3.73, 37.24], [2.07, 3.73, 37.24], [2.07, 3.73, 35.15], [4.15, 3.73, 35.15], [4.15, 3.73, 33.01], [2.07, 3.73, 33.04], [2.07, 3.74, 30.86], [4.15, 3.73, 30.9], [4.15, 3.74, 28.84], [2.07, 3.74, 28.81], [4.15, 1.71, 39.33], [2.07, 1.7, 39.41], [2.07, 1.7, 37.24], [4.15, 1.7, 37.24], [4.15, 1.7, 35.15], [2.07, 1.7, 35.15], [2.07, 1.71, 33.02], [4.15, 1.71, 33.04], [4.15, 1.71, 30.88], [2.07, 1.72, 30.91], [2.07, 1.66, 28.7], [4.15, 1.7, 28.86], [2.07, 7.79, 39.33], [4.14, 7.79, 39.41], [4.15, 7.79, 37.24], [2.07, 7.79, 37.24], [2.07, 7.79, 35.15], [4.15, 7.79, 35.15], [4.15, 7.79, 33.02], [2.07, 7.79, 33.04], [2.07, 7.79, 30.92], [4.15, 7.79, 30.93], [4.15, 7.81, 28.84], [2.07, 7.81, 28.98], [4.15, 5.76, 39.33], [2.07, 5.76, 39.41], [2.07, 5.76, 37.24], [4.15, 5.76, 37.24], [4.15, 5.76, 35.15], [2.07, 5.76, 35.15], [2.07, 5.75, 33.02], [4.15, 5.76, 33.04], [4.15, 5.77, 30.87], [2.07, 5.74, 30.92], [2.07, 5.82, 28.68], [4.15, 5.77, 28.86], [2.07, 11.85, 39.33], [4.14, 11.85, 39.41], [4.15, 11.84, 37.24], [2.07, 11.84, 37.24], [2.07, 11.85, 35.15], [4.15, 11.85, 35.15], [4.15, 11.85, 33.02], [2.07, 11.85, 33.06], [2.07, 11.87, 30.89], [4.15, 11.86, 30.92], [4.15, 11.84, 28.85], [2.07, 11.85, 28.86], [4.15, 9.82, 39.33], [2.07, 9.82, 39.41], [2.07, 9.82, 37.24], [4.15, 9.82, 37.24], [4.15, 9.82, 35.15], [2.07, 9.82, 35.15], [2.07, 9.82, 33.03], [4.15, 9.82, 33.05], [4.15, 9.83, 30.92], [2.07, 9.84, 30.97], [2.07, 9.82, 28.79], [4.15, 9.83, 28.92], [2.07, 15.9, 39.33], [4.14, 15.9, 39.41], [4.15, 15.9, 37.24], [2.07, 15.9, 37.24], [2.07, 15.9, 35.15], [4.15, 15.9, 35.15], [4.15, 15.9, 33.03], [2.07, 15.9, 33.06], [2.07, 15.87, 30.91], [4.15, 15.89, 30.92], [4.15, 15.91, 28.77], [2.07, 15.88, 28.97], [4.15, 13.88, 39.33], [2.07, 13.87, 39.41], [2.07, 13.87, 37.24], [4.15, 13.87, 37.24], [4.15, 13.87, 35.15], [2.07, 13.87, 35.15], [2.07, 13.87, 33.03], [4.15, 13.87, 33.05], [4.15, 13.89, 30.87], [2.07, 13.86, 30.93], [2.07, 13.9, 28.64], [4.15, 13.88, 28.85], [4.15, 17.93, 39.33], [2.07, 17.93, 39.41], [2.07, 17.93, 37.24], [4.15, 17.93, 37.24], [4.15, 17.93, 35.15], [2.07, 17.93, 35.15], [2.07, 17.92, 33.04], [4.15, 17.93, 33.05], [4.15, 17.91, 30.92], [2.07, 17.92, 30.97], [2.07, 17.93, 28.81], [4.15, 17.94, 28.92]], "largest_force_eV_per_A": 0.049}, "notes_on_the_results": {"warnings": ["The Fermi level has reached r²SCAN's own conduction band, whose carriers hold it back, so the barriers are less sure. The edges are read just behind the relaxed atoms.", "The joined cell has rearranged, moving an atom of S in CdS by 1.2 Å, and another search could end elsewhere."]}, "run_times": ["structure search with the learned potential PET-MAD and D3 (192 atoms): 219 s on 16 vCPUs (Intel Xeon).", "r²SCAN+rVV10 potentials and edges of a bulk crystal in our DFT code (4 atoms): 5 s on 16 vCPUs (Intel Xeon).", "HSE06 band edges of a bulk crystal in our DFT code (4 atoms): 23 s on 16 vCPUs (Intel Xeon).", "r²SCAN+rVV10 relaxation of a slab in our DFT code, 5 runs (72 to 192 atoms): 98 to 2,545 s each on 16 vCPUs (Intel Xeon).", "r²SCAN+rVV10 single point of a slab in our DFT code, 5 runs (72 to 192 atoms): 89 to 828 s each on 16 vCPUs (AMD EPYC, Intel Xeon)."]}